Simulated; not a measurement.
{"formula": "Co2MnS4", "space_group": "Fd-3m", "property": "magnetocrystalline anisotropy and orbital moments", "method": {"name": "r²SCAN with spin–orbit coupling, by second variation with a local stand-in for r²SCAN's exchange–correlation kernel in the spins' response", "program": "dft", "known_error": "We haven't tested its orbital moments against measurements."}, "notes": ["The crystal and its order are cubic, so to second order in the coupling no direction is favoured. The fourth-order constant that is left isn't calculated.", "Orbital moments are means over a site's atoms, within atomic spheres, in second variation, and positive where parallel to the atom's spin.", "The finest k-mesh has 64 points, with 128 empty bands and a smearing of 0.05 eV.", "The remaining notes are on the crystal's structure and ground state.", "r²SCAN can choose the wrong magnetic order, or give one to a crystal that really has none."], "caution": "The crystal's structure or ground state is in some doubt; see the notes after the results.", "structure": {"origin_choice": 2, "cell": {"a": 9.64}, "sites": [["Co", "16c", 0, 0, 0], ["Mn", "8b", 0.375, 0.375, 0.375], ["S", "32e", 0.2347, 0.2347, 0.2347]], "relaxed_in": "r²SCAN", "starting_structure": "a guess, made by putting other elements into another crystal's structure, and relaxing or resizing it with learned potentials"}, "values": {"anisotropy_constant_MJ_per_m3": null, "orbital_moments_μB": {"spins along a": {"Mn": 0.005}}}, "ground_state": {"method": "r²SCAN", "program": "dft", "energy_above_hull_meV_per_atom": 11, "magnetic_order": "antiferromagnetic"}, "notes_on_the_results": {"notes": ["In the calculated order, spins are opposed in all of the Mn–Mn pairs at 4.17 Å. The real crystal's pattern can be another.", "Spin–orbit coupling is added to the collinear state by second variation. In r²SCAN the spin moments within atomic spheres are Mn ±3.90, S ±0.04 μB. Without spin–orbit coupling, and on a rough k-mesh, the gap is about 1.0 eV.", "The remaining notes are on the crystal's structure and ground state.", "Without a U, the gap in r²SCAN of a compound with moments on an open d shell can be several times too narrow."]}, "run_times": {"this_property": ["r²SCAN single point with force-theorem magnetic anisotropy (14 atoms, 4×4×4 k-mesh, spin-polarised): 91 s on 4 vCPUs (AMD EPYC)."]}}